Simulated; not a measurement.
{"series": "Guests between the atoms in Al4Sb3As (P-43m)", "what_changes": "the guest", "about": "These values are gathered from the members' own records, and the series may have further members that aren't given here. A pair of members is compared in the methods that have both. The methods disagree on it if two put it in opposite orders, each by more than any stated margin, and it's otherwise too close to tell if one is within that margin. Signs are counted likewise. A percentage is null where the mean size is within the margin. Agreement between methods doesn't show that they're right.", "quantities": [{"quantity": "the donor level, at which it stops being positive, in eV below the conduction-band bottom", "methods_and_checks": ["Each member is one guest atom in a supercell at one k-point, corrected for the cell's size, and usually by a larger cell in r²SCAN, which in narrow gaps has four. With VASP its structures were searched for in PBEsol and relaxed in r²SCAN, with rVV10 where that is named. The hybrids HSE06 and DD-RSH-CAM, in our DFT code, start mainly from those and from each other's, and r²SCAN's levels are set against HSE06's band edges, so the three aren't independent. Spin–orbit coupling is left out. Where an element has several sites, members may be on different ones. A value that isn't settled is left out, and the members' own records have further doubts. On 104 measured levels r²SCAN was 14% of the gap off on average, which passed our mark. It missed on 3d metals on a site and in Ge. On 105 measured levels HSE06 was 13% of the gap off on average, which passed our mark. It missed on 3d metals on a site, on interstitials and in Ge. On 98 measured levels DD-RSH-CAM was 16% of the gap off on average, which passed our mark. It missed on 3d metals on a site, on interstitials, in Ge, on single acceptors, on interstitial hydrogen and on 3d metals. The tests of the method as it's run here weren't blind: the calculation, and our rules for which values count, were refined after results on those cases had been seen, though nothing was fitted to them. In earlier blind tests against measurement, all three passed our mark on hydrogen and missed it on single donors, and r²SCAN passed it on 3d metals and missed it on single acceptors. A level in the gap is never negative, so the tally of signs says nothing here."], "members": [{"member": "H", "note": "It is (+1/−1) in each method.", "r²SCAN+rVV10": 0.82, "HSE06": 0.82, "DD-RSH-CAM": 0.84}, {"member": "Li", "note": "A hydrogen-like model gives it in each method.", "r²SCAN+rVV10": 0.02, "HSE06": 0.02, "DD-RSH-CAM": 0.02}, {"member": "B", "r²SCAN+rVV10": 0.44, "HSE06": 0.42, "DD-RSH-CAM": 0.46}, {"member": "C", "note": "It was also given starting structures that our other runs suggested, which other members may have lacked. At a charge of 0 it has taken one As's site in r²SCAN+rVV10, so the atom without a site is the host's.", "r²SCAN+rVV10": 1.22, "HSE06": 1.41, "DD-RSH-CAM": 1.4}, {"member": "N", "r²SCAN+rVV10": 1.13, "HSE06": 1.22, "DD-RSH-CAM": 1.21}, {"member": "O", "note": "It has no larger supercell.", "r²SCAN+rVV10": 1.24, "HSE06": 1.35, "DD-RSH-CAM": 1.34}, {"member": "F", "note": "It is (+1/−1) in each method.", "r²SCAN+rVV10": 1.23, "HSE06": 1.24, "DD-RSH-CAM": 1.24}, {"member": "Na", "note": "A hydrogen-like model gives it in each method.", "r²SCAN+rVV10": 0.02, "HSE06": 0.02, "DD-RSH-CAM": 0.02}, {"member": "Mg", "note": "It is (+2/0) in each method. At a charge of 0 it has taken one Al's site in r²SCAN+rVV10, so the atom without a site is the host's.", "r²SCAN+rVV10": 0.48, "HSE06": 0.56, "DD-RSH-CAM": 0.6}, {"member": "Si", "note": "It is (+2/0) in each method.", "r²SCAN+rVV10": 0.41, "HSE06": 0.41, "DD-RSH-CAM": 0.41}, {"member": "P", "note": "It is (+1/−1) in each method. At a charge of +3 it has taken one Sb's site in r²SCAN+rVV10, so the atom without a site is the host's.", "r²SCAN+rVV10": 0.81, "HSE06": 0.84, "DD-RSH-CAM": 0.85}, {"member": "Cl", "note": "It is (+1/−1) in each method.", "r²SCAN+rVV10": 0.87, "HSE06": 0.9, "DD-RSH-CAM": 0.93}, {"member": "Ar", "note": "None was found in each method."}, {"member": "K", "note": "A hydrogen-like model gives it in each method.", "r²SCAN+rVV10": 0.02, "HSE06": 0.02, "DD-RSH-CAM": 0.02}, {"member": "Mn", "note": "It is (+2/0) in HSE06 and DD-RSH-CAM. It was also given starting structures that our other runs suggested, which other members may have lacked. At a charge of 0 it has taken one Al's site in r²SCAN+rVV10, so the atom without a site is the host's.", "r²SCAN+rVV10": 0.46, "HSE06": 0.57, "DD-RSH-CAM": 0.59}, {"member": "Fe", "note": "A spread carrier makes it less sure in HSE06 and DD-RSH-CAM.", "r²SCAN+rVV10": 0.28, "HSE06": 0.05, "DD-RSH-CAM": 0.25}, {"member": "Co", "note": "A spread carrier makes it less sure in HSE06 and DD-RSH-CAM.", "r²SCAN+rVV10": 0.04, "HSE06": 0.06, "DD-RSH-CAM": 0.08}, {"member": "Ni", "note": "It isn't settled in DD-RSH-CAM.", "r²SCAN+rVV10": 1.14, "HSE06": 0.68}, {"member": "Cu", "note": "It is (+1/−1) in r²SCAN+rVV10 and HSE06. It isn't settled in DD-RSH-CAM. It was also given starting structures that our other runs suggested, which other members may have lacked. At a charge of −1 it has taken one Al's site in r²SCAN+rVV10, so the atom without a site is the host's.", "r²SCAN+rVV10": 0.14, "HSE06": 0.17}, {"member": "Zn", "r²SCAN+rVV10": 0.66, "HSE06": 0.69, "DD-RSH-CAM": 0.66}, {"member": "Ru", "r²SCAN+rVV10": 0.69, "HSE06": 0.8, "DD-RSH-CAM": 0.96}, {"member": "Pd", "r²SCAN+rVV10": 1.19, "HSE06": 1.31, "DD-RSH-CAM": 1.28}, {"member": "Ag", "note": "A hydrogen-like model gives it in r²SCAN+rVV10. A spread carrier makes it less sure in HSE06 and DD-RSH-CAM.", "r²SCAN+rVV10": 0.02, "HSE06": 0.03, "DD-RSH-CAM": 0.07}, {"member": "Ta", "r²SCAN+rVV10": 0.22, "HSE06": 0.22, "DD-RSH-CAM": 0.27}, {"member": "W", "r²SCAN+rVV10": 0.64, "HSE06": 0.66, "DD-RSH-CAM": 0.69}, {"member": "Pt", "r²SCAN+rVV10": 1.23, "HSE06": 1.33, "DD-RSH-CAM": 1.37}, {"member": "Au", "note": "It isn't settled in r²SCAN+rVV10.", "HSE06": 0.35, "DD-RSH-CAM": 0.42}], "agreement": {"margin": 0.05, "all methods": {"on_each_member's_sign": {"agree": 20, "disagree": 0, "too_close_to_tell": 6}, "on_each_pair's_order": {"agree": 271, "disagree": 8, "too_close_to_tell": 44}}, "r²SCAN+rVV10 against HSE06": {"on_each_member's_sign": {"agree": 19, "disagree": 0, "too_close_to_tell": 6}, "on_each_pair's_order": {"agree": 251, "disagree": 6, "too_close_to_tell": 43}, "mean_difference": -0.0152, "mean_absolute_difference_as_percent_of_the_mean_size": 11.4, "mean_absolute_difference_in_changes_between_members_as_percent_of_their_mean_size": 19.8}, "DD-RSH-CAM against HSE06": {"on_each_member's_sign": {"agree": 19, "disagree": 0, "too_close_to_tell": 5}, "on_each_pair's_order": {"agree": 245, "disagree": 0, "too_close_to_tell": 31}, "mean_difference": 0.0283, "mean_absolute_difference_as_percent_of_the_mean_size": 5.6, "mean_absolute_difference_in_changes_between_members_as_percent_of_their_mean_size": 9.1}}}, {"quantity": "the acceptor level, at which it turns negative, in eV above the valence-band top", "methods_and_checks": ["Each member is one guest atom in a supercell at one k-point, corrected for the cell's size, and usually by a larger cell in r²SCAN, which in narrow gaps has four. With VASP its structures were searched for in PBEsol and relaxed in r²SCAN, with rVV10 where that is named. The hybrids HSE06 and DD-RSH-CAM, in our DFT code, start mainly from those and from each other's, and r²SCAN's levels are set against HSE06's band edges, so the three aren't independent. Spin–orbit coupling is left out. Where an element has several sites, members may be on different ones. A value that isn't settled is left out, and the members' own records have further doubts. On 104 measured levels r²SCAN was 14% of the gap off on average, which passed our mark. It missed on 3d metals on a site and in Ge. On 105 measured levels HSE06 was 13% of the gap off on average, which passed our mark. It missed on 3d metals on a site, on interstitials and in Ge. On 98 measured levels DD-RSH-CAM was 16% of the gap off on average, which passed our mark. It missed on 3d metals on a site, on interstitials, in Ge, on single acceptors, on interstitial hydrogen and on 3d metals. The tests of the method as it's run here weren't blind: the calculation, and our rules for which values count, were refined after results on those cases had been seen, though nothing was fitted to them. In earlier blind tests against measurement, all three passed our mark on hydrogen and missed it on single donors, and r²SCAN passed it on 3d metals and missed it on single acceptors. A level in the gap is never negative, so the tally of signs says nothing here."], "members": [{"member": "H", "note": "It is (+1/−1) in each method.", "r²SCAN+rVV10": 0.6, "HSE06": 0.61, "DD-RSH-CAM": 0.63}, {"member": "Li", "note": "None was found in each method."}, {"member": "B", "r²SCAN+rVV10": 1.05, "HSE06": 1.01, "DD-RSH-CAM": 1.07}, {"member": "C", "note": "It is (0/−2) in each method. It was also given starting structures that our other runs suggested, which other members may have lacked. At a charge of 0 it has taken one As's site in r²SCAN+rVV10, so the atom without a site is the host's.", "r²SCAN+rVV10": 1.15, "HSE06": 1.12, "DD-RSH-CAM": 1.15}, {"member": "N", "r²SCAN+rVV10": 0.98, "HSE06": 0.9, "DD-RSH-CAM": 0.93}, {"member": "O", "note": "It is (0/−2) in HSE06 and DD-RSH-CAM. It has no larger supercell.", "r²SCAN+rVV10": 0.55, "HSE06": 0.56, "DD-RSH-CAM": 0.56}, {"member": "F", "note": "It is (+1/−1) in each method.", "r²SCAN+rVV10": 0.19, "HSE06": 0.19, "DD-RSH-CAM": 0.23}, {"member": "Na", "note": "None was found in each method."}, {"member": "Mg", "note": "None is counted, though there may be one, in each method. At a charge of 0 it has taken one Al's site in r²SCAN+rVV10, so the atom without a site is the host's."}, {"member": "Si", "note": "It is (0/−2) in HSE06 and DD-RSH-CAM. None was found in r²SCAN+rVV10.", "HSE06": 1.39, "DD-RSH-CAM": 1.44}, {"member": "P", "note": "It is (+1/−1) in each method. At a charge of +3 it has taken one Sb's site in r²SCAN+rVV10, so the atom without a site is the host's.", "r²SCAN+rVV10": 0.61, "HSE06": 0.59, "DD-RSH-CAM": 0.63}, {"member": "Cl", "note": "It is (+1/−1) in each method.", "r²SCAN+rVV10": 0.56, "HSE06": 0.52, "DD-RSH-CAM": 0.54}, {"member": "Ar", "note": "None was found in each method."}, {"member": "K", "note": "None was found in each method."}, {"member": "Ti", "note": "None is counted, though there may be one, in each method."}, {"member": "Cr", "note": "None is counted, though there may be one, in each method."}, {"member": "Mn", "note": "None was found in r²SCAN+rVV10. None is counted, though there may be one, in HSE06 and DD-RSH-CAM. It was also given starting structures that our other runs suggested, which other members may have lacked. At a charge of 0 it has taken one Al's site in r²SCAN+rVV10, so the atom without a site is the host's."}, {"member": "Fe", "note": "None was found in each method."}, {"member": "Co", "note": "None was found in each method."}, {"member": "Ni", "note": "None was found in r²SCAN+rVV10 and HSE06. None is counted, though there may be one, in DD-RSH-CAM."}, {"member": "Cu", "note": "It is (+1/−1) in r²SCAN+rVV10 and HSE06. It was also given starting structures that our other runs suggested, which other members may have lacked. At a charge of −1 it has taken one Al's site in r²SCAN+rVV10, so the atom without a site is the host's.", "r²SCAN+rVV10": 1.29, "HSE06": 1.26, "DD-RSH-CAM": 1.39}, {"member": "Zn", "note": "None is counted, though there may be one, in each method."}, {"member": "Ru", "note": "None was found in HSE06 and DD-RSH-CAM.", "r²SCAN+rVV10": 1.4}, {"member": "Pd", "note": "None was found in each method."}, {"member": "Ag", "note": "None was found in each method."}, {"member": "Ta", "note": "None was found in each method."}, {"member": "W", "note": "None was found in each method."}, {"member": "Pt", "note": "None was found in each method."}, {"member": "Au", "note": "It isn't settled in r²SCAN+rVV10.", "HSE06": 1.12, "DD-RSH-CAM": 1.24}], "agreement": {"margin": 0.05, "all methods": {"on_each_member's_sign": {"agree": 11, "disagree": 0}, "on_each_pair's_order": {"agree": 47, "disagree": 0, "too_close_to_tell": 8}}, "DD-RSH-CAM against HSE06": {"on_each_member's_sign": {"agree": 11, "disagree": 0}, "on_each_pair's_order": {"agree": 49, "disagree": 0, "too_close_to_tell": 6}, "mean_difference": 0.0491, "mean_absolute_difference_as_percent_of_the_mean_size": 5.8, "mean_absolute_difference_in_changes_between_members_as_percent_of_their_mean_size": 10.1}, "r²SCAN+rVV10 against HSE06": {"on_each_member's_sign": {"agree": 9, "disagree": 0}, "on_each_pair's_order": {"agree": 30, "disagree": 0, "too_close_to_tell": 6}, "mean_difference": 0.0244, "mean_absolute_difference_as_percent_of_the_mean_size": 3.8, "mean_absolute_difference_in_changes_between_members_as_percent_of_their_mean_size": 8.2}}}, {"quantity": "formation energy from the elements at 0 K, with the Fermi level in mid-gap, in eV", "methods_and_checks": ["The guest comes from its element at 0 K, and any atom that it replaces returns to its own, so no compound limits their chemical potentials. The Fermi level is in the middle of HSE06's gap, and each method has its own lowest charge there. The elements have r²SCAN's structures and magnetic orders in each method, but for weak moments and moves worth under 0.05 eV, and any change that r²SCAN found in a larger supercell is added in each. Unless it's noted otherwise, the r²SCAN and rev-vdW-DF2 values are VASP's, shifted by our DFT code's difference from it on single points in r²SCAN. The HSE06 value comes from the same code and supercells as its levels, with no dispersion forces. The rev-vdW-DF2 value comes from single points in VASP on r²SCAN's structures and spins, at each charge within 0.5 eV of the lowest in r²SCAN. HSE06's and rev-vdW-DF2's formation energies haven't been checked against measurements."], "members": [{"member": "H", "r²SCAN+rVV10": 1.09, "HSE06": 1.12, "rev-vdW-DF2": 0.99}, {"member": "Li", "r²SCAN+rVV10": -0.69, "HSE06": -0.59, "rev-vdW-DF2": -0.61}, {"member": "B", "r²SCAN+rVV10": 3.44, "HSE06": 3.51, "rev-vdW-DF2": 3.22}, {"member": "C", "note": "It was also given starting structures that our other runs suggested, which other members may have lacked. At a charge of 0 it has taken one As's site in r²SCAN+rVV10, so the atom without a site is the host's.", "r²SCAN+rVV10": 3.72, "HSE06": 3.9, "rev-vdW-DF2": 3.31}, {"member": "N", "r²SCAN+rVV10": 1.15, "HSE06": 1.56, "rev-vdW-DF2": 1.18}, {"member": "O", "note": "It has no larger supercell.", "r²SCAN+rVV10": -2.26, "HSE06": -1.96, "rev-vdW-DF2": -2.34}, {"member": "F", "r²SCAN+rVV10": -3.4, "HSE06": -3.13, "rev-vdW-DF2": -3.31}, {"member": "Na", "r²SCAN+rVV10": -0.14, "HSE06": 0.1, "rev-vdW-DF2": 0.1}, {"member": "Mg", "note": "At a charge of 0 it has taken one Al's site in r²SCAN+rVV10, so the atom without a site is the host's.", "r²SCAN+rVV10": 0.65, "HSE06": 0.84, "rev-vdW-DF2": 0.74}, {"member": "Si", "r²SCAN+rVV10": 2.55, "HSE06": 2.66, "rev-vdW-DF2": 2.2}, {"member": "P", "note": "At a charge of +3 it has taken one Sb's site in r²SCAN+rVV10, so the atom without a site is the host's.", "r²SCAN+rVV10": 2.15, "HSE06": 2.16, "rev-vdW-DF2": 2.04}, {"member": "Cl", "r²SCAN+rVV10": 0.32, "HSE06": 0.55, "rev-vdW-DF2": 0.22}, {"member": "Ar", "r²SCAN+rVV10": 3.23, "HSE06": 3.47, "rev-vdW-DF2": 3.05}, {"member": "K", "r²SCAN+rVV10": 1.1, "HSE06": 1.45, "rev-vdW-DF2": 1.15}, {"member": "Ti", "r²SCAN+rVV10": 0.52, "rev-vdW-DF2": 0.97}, {"member": "Cr", "r²SCAN+rVV10": 1.3, "rev-vdW-DF2": 1.88}, {"member": "Mn", "note": "The charge in mid-gap is +2 in r²SCAN+rVV10, +2 in HSE06, +1 in rev-vdW-DF2. HSE06's value rests on elemental Mn, and a hybrid is poorly suited to a magnetic metal. It was also given starting structures that our other runs suggested, which other members may have lacked. At a charge of 0 it has taken one Al's site in r²SCAN+rVV10, so the atom without a site is the host's.", "r²SCAN+rVV10": 1.18, "HSE06": 0.69, "rev-vdW-DF2": 1.72}, {"member": "Fe", "note": "HSE06's value rests on elemental Fe, and a hybrid is poorly suited to a magnetic metal.", "r²SCAN+rVV10": 1.73, "HSE06": 1.15, "rev-vdW-DF2": 1.95}, {"member": "Co", "note": "HSE06's value rests on elemental Co, and a hybrid is poorly suited to a magnetic metal.", "r²SCAN+rVV10": 1.26, "HSE06": 0.53, "rev-vdW-DF2": 1.65}, {"member": "Ni", "note": "The charge in mid-gap is 0 in r²SCAN+rVV10, +1 in HSE06, 0 in rev-vdW-DF2. HSE06's value rests on elemental Ni, and a hybrid is poorly suited to a magnetic metal.", "r²SCAN+rVV10": 1.19, "HSE06": 0.85, "rev-vdW-DF2": 1.07}, {"member": "Cu", "note": "It was also given starting structures that our other runs suggested, which other members may have lacked. At a charge of −1 it has taken one Al's site in r²SCAN+rVV10, so the atom without a site is the host's.", "r²SCAN+rVV10": 1.16, "HSE06": 0.97, "rev-vdW-DF2": 1.14}, {"member": "Zn", "note": "The charge in mid-gap is +1 in r²SCAN+rVV10, +1 in HSE06, 0 in rev-vdW-DF2.", "r²SCAN+rVV10": 1.49, "HSE06": 1.49, "rev-vdW-DF2": 1.26}, {"member": "Ru", "note": "The charge in mid-gap is +1 in r²SCAN+rVV10, 0 in HSE06, +1 in rev-vdW-DF2. HSE06's value rests on elemental Ru, and a hybrid is poorly suited to a metal with partly filled d bands.", "r²SCAN+rVV10": 1.82, "HSE06": 1.36, "rev-vdW-DF2": 1.98}, {"member": "Pd", "note": "HSE06's value rests on elemental Pd, and a hybrid is poorly suited to a metal with partly filled d bands.", "r²SCAN+rVV10": 0.39, "HSE06": -0.04, "rev-vdW-DF2": 0.43}, {"member": "Ag", "r²SCAN+rVV10": 1.12, "HSE06": 1.06, "rev-vdW-DF2": 1.1}, {"member": "Ta", "note": "The charge in mid-gap is +2 in r²SCAN+rVV10, +2 in HSE06, +1 in rev-vdW-DF2. HSE06's value rests on elemental Ta, and a hybrid is poorly suited to a metal with partly filled d bands.", "r²SCAN+rVV10": 2.73, "HSE06": 2.77, "rev-vdW-DF2": 3.05}, {"member": "W", "note": "HSE06's value rests on elemental W, and a hybrid is poorly suited to a metal with partly filled d bands.", "r²SCAN+rVV10": 3.73, "HSE06": 3.77, "rev-vdW-DF2": 3.78}, {"member": "Pt", "note": "HSE06's value rests on elemental Pt, and a hybrid is poorly suited to a metal with partly filled d bands.", "r²SCAN+rVV10": 0.72, "HSE06": 0.39, "rev-vdW-DF2": 0.82}, {"member": "Au", "HSE06": 1.35}], "agreement": {"margin": 0.1, "all methods": {"on_each_member's_sign": {"agree": 26, "disagree": 0, "too_close_to_tell": 2}, "on_each_pair's_order": {"agree": 315, "disagree": 29, "too_close_to_tell": 34}}, "rev-vdW-DF2 against r²SCAN+rVV10": {"on_each_member's_sign": {"agree": 27, "disagree": 0, "too_close_to_tell": 1}, "on_each_pair's_order": {"agree": 335, "disagree": 5, "too_close_to_tell": 38}, "mean_difference": 0.0532, "mean_absolute_difference_as_percent_of_the_mean_size": 11.6, "mean_absolute_difference_in_changes_between_members_as_percent_of_their_mean_size": 16.5}, "HSE06 against r²SCAN+rVV10": {"on_each_member's_sign": {"agree": 24, "disagree": 0, "too_close_to_tell": 2}, "on_each_pair's_order": {"agree": 276, "disagree": 13, "too_close_to_tell": 36}, "mean_difference": -0.0308, "mean_absolute_difference_as_percent_of_the_mean_size": 14.5, "mean_absolute_difference_in_changes_between_members_as_percent_of_their_mean_size": 19.9}}}, {"quantity": "its charge with the Fermi level in mid-gap", "methods_and_checks": ["Each member is one guest atom in a supercell at one k-point, corrected for the cell's size, and usually by a larger cell in r²SCAN, which in narrow gaps has four. With VASP its structures were searched for in PBEsol and relaxed in r²SCAN, with rVV10 where that is named. The hybrids HSE06 and DD-RSH-CAM, in our DFT code, start mainly from those and from each other's, and r²SCAN's levels are set against HSE06's band edges, so the three aren't independent. Spin–orbit coupling is left out. Where an element has several sites, members may be on different ones. A value that isn't settled is left out, and the members' own records have further doubts. On 104 measured levels r²SCAN was 14% of the gap off on average, which passed our mark. It missed on 3d metals on a site and in Ge. On 105 measured levels HSE06 was 13% of the gap off on average, which passed our mark. It missed on 3d metals on a site, on interstitials and in Ge. On 98 measured levels DD-RSH-CAM was 16% of the gap off on average, which passed our mark. It missed on 3d metals on a site, on interstitials, in Ge, on single acceptors, on interstitial hydrogen and on 3d metals. The tests of the method as it's run here weren't blind: the calculation, and our rules for which values count, were refined after results on those cases had been seen, though nothing was fitted to them. In earlier blind tests against measurement, all three passed our mark on hydrogen and missed it on single donors, and r²SCAN passed it on 3d metals and missed it on single acceptors. In the tallies, a charge of 0 or two equal charges count as too close to tell."], "members": [{"member": "H", "r²SCAN+rVV10": -1.0, "HSE06": -1.0, "DD-RSH-CAM": -1.0}, {"member": "Li", "r²SCAN+rVV10": 1.0, "HSE06": 1.0, "DD-RSH-CAM": 1.0}, {"member": "B", "r²SCAN+rVV10": 1.0, "HSE06": 1.0, "DD-RSH-CAM": 1.0}, {"member": "C", "note": "It was also given starting structures that our other runs suggested, which other members may have lacked. At a charge of 0 it has taken one As's site in r²SCAN+rVV10, so the atom without a site is the host's.", "r²SCAN+rVV10": 0.0, "HSE06": 0.0, "DD-RSH-CAM": 0.0}, {"member": "N", "r²SCAN+rVV10": 0.0, "HSE06": 0.0, "DD-RSH-CAM": 0.0}, {"member": "O", "note": "It has no larger supercell.", "r²SCAN+rVV10": -2.0, "HSE06": -2.0, "DD-RSH-CAM": -2.0}, {"member": "F", "r²SCAN+rVV10": -1.0, "HSE06": -1.0, "DD-RSH-CAM": -1.0}, {"member": "Na", "r²SCAN+rVV10": 1.0, "HSE06": 1.0, "DD-RSH-CAM": 1.0}, {"member": "Mg", "note": "At a charge of 0 it has taken one Al's site in r²SCAN+rVV10, so the atom without a site is the host's.", "r²SCAN+rVV10": 2.0, "HSE06": 2.0, "DD-RSH-CAM": 2.0}, {"member": "Si", "r²SCAN+rVV10": 2.0, "HSE06": 2.0, "DD-RSH-CAM": 2.0}, {"member": "P", "note": "At a charge of +3 it has taken one Sb's site in r²SCAN+rVV10, so the atom without a site is the host's.", "r²SCAN+rVV10": -1.0, "HSE06": -1.0, "DD-RSH-CAM": -1.0}, {"member": "Cl", "r²SCAN+rVV10": -1.0, "HSE06": -1.0, "DD-RSH-CAM": -1.0}, {"member": "Ar", "r²SCAN+rVV10": 0.0, "HSE06": 0.0, "DD-RSH-CAM": 0.0}, {"member": "K", "r²SCAN+rVV10": 1.0, "HSE06": 1.0, "DD-RSH-CAM": 1.0}, {"member": "Ti", "r²SCAN+rVV10": 1.0}, {"member": "Cr", "r²SCAN+rVV10": 1.0}, {"member": "Mn", "note": "It was also given starting structures that our other runs suggested, which other members may have lacked. At a charge of 0 it has taken one Al's site in r²SCAN+rVV10, so the atom without a site is the host's.", "r²SCAN+rVV10": 2.0, "HSE06": 2.0, "DD-RSH-CAM": 2.0}, {"member": "Fe", "r²SCAN+rVV10": 1.0, "HSE06": 1.0, "DD-RSH-CAM": 2.0}, {"member": "Co", "r²SCAN+rVV10": 1.0, "HSE06": 1.0, "DD-RSH-CAM": 1.0}, {"member": "Ni", "r²SCAN+rVV10": 0.0, "HSE06": 1.0}, {"member": "Cu", "note": "It was also given starting structures that our other runs suggested, which other members may have lacked. At a charge of −1 it has taken one Al's site in r²SCAN+rVV10, so the atom without a site is the host's.", "r²SCAN+rVV10": 1.0, "HSE06": 1.0}, {"member": "Zn", "r²SCAN+rVV10": 1.0, "HSE06": 1.0, "DD-RSH-CAM": 1.0}, {"member": "Ru", "r²SCAN+rVV10": 1.0, "HSE06": 0.0, "DD-RSH-CAM": 0.0}, {"member": "Pd", "r²SCAN+rVV10": 0.0, "HSE06": 0.0, "DD-RSH-CAM": 0.0}, {"member": "Ag", "r²SCAN+rVV10": 1.0, "HSE06": 1.0, "DD-RSH-CAM": 1.0}, {"member": "Ta", "r²SCAN+rVV10": 2.0, "HSE06": 2.0, "DD-RSH-CAM": 2.0}, {"member": "W", "r²SCAN+rVV10": 1.0, "HSE06": 1.0, "DD-RSH-CAM": 1.0}, {"member": "Pt", "r²SCAN+rVV10": 0.0, "HSE06": 0.0, "DD-RSH-CAM": 0.0}, {"member": "Au", "HSE06": 1.0, "DD-RSH-CAM": 1.0}], "agreement": {"all methods": {"on_each_member's_sign": {"agree": 20, "disagree": 0, "too_close_to_tell": 7}, "on_each_pair's_order": {"agree": 238, "disagree": 1, "too_close_to_tell": 110}}, "HSE06 against r²SCAN+rVV10": {"on_each_member's_sign": {"agree": 19, "disagree": 0, "too_close_to_tell": 7}, "on_each_pair's_order": {"agree": 227, "disagree": 1, "too_close_to_tell": 97}, "mean_difference": 0.0, "mean_absolute_difference_as_percent_of_the_mean_size": 8.0, "mean_absolute_difference_in_changes_between_members_as_percent_of_their_mean_size": 13.1}, "DD-RSH-CAM against r²SCAN+rVV10": {"on_each_member's_sign": {"agree": 18, "disagree": 0, "too_close_to_tell": 6}, "on_each_pair's_order": {"agree": 200, "disagree": 0, "too_close_to_tell": 76}, "mean_difference": 0.0, "mean_absolute_difference_as_percent_of_the_mean_size": 8.3, "mean_absolute_difference_in_changes_between_members_as_percent_of_their_mean_size": 13.6}}}, {"quantity": "the distance from the guest to its nearest atom at that charge, in Å", "methods_and_checks": ["It is VASP's, in the first supercell, after a search in PBEsol, and wasn't checked against measurement. Each functional relaxes from the last one's structure, and stops once it's predicted to gain under 8 meV more (16 in r²SCAN, after its first step), so distances may be a few hundredths of an Å off its own minimum, or still the last one's."], "members": [{"member": "H", "r²SCAN+rVV10": 1.8}, {"member": "Li", "r²SCAN+rVV10": 2.81}, {"member": "B", "r²SCAN+rVV10": 2.01}, {"member": "C", "note": "It was also given starting structures that our other runs suggested, which other members may have lacked. At a charge of 0 it has taken one As's site in r²SCAN+rVV10, so the atom without a site is the host's.", "r²SCAN+rVV10": 1.95}, {"member": "N", "r²SCAN+rVV10": 1.82}, {"member": "O", "note": "It has no larger supercell.", "r²SCAN+rVV10": 1.86}, {"member": "F", "r²SCAN+rVV10": 1.94}, {"member": "Na", "r²SCAN+rVV10": 2.85}, {"member": "Mg", "note": "At a charge of 0 it has taken one Al's site in r²SCAN+rVV10, so the atom without a site is the host's.", "r²SCAN+rVV10": 2.87}, {"member": "Si", "r²SCAN+rVV10": 2.87}, {"member": "P", "note": "At a charge of +3 it has taken one Sb's site in r²SCAN+rVV10, so the atom without a site is the host's.", "r²SCAN+rVV10": 2.31}, {"member": "Cl", "r²SCAN+rVV10": 2.5}, {"member": "Ar", "r²SCAN+rVV10": 2.82}, {"member": "K", "r²SCAN+rVV10": 2.91}, {"member": "Ti", "r²SCAN+rVV10": 2.79}, {"member": "Cr", "r²SCAN+rVV10": 2.8}, {"member": "Mn", "note": "It was also given starting structures that our other runs suggested, which other members may have lacked. At a charge of 0 it has taken one Al's site in r²SCAN+rVV10, so the atom without a site is the host's.", "r²SCAN+rVV10": 2.83}, {"member": "Fe", "r²SCAN+rVV10": 2.72}, {"member": "Co", "r²SCAN+rVV10": 2.71}, {"member": "Ni", "r²SCAN+rVV10": 2.44}, {"member": "Cu", "note": "It was also given starting structures that our other runs suggested, which other members may have lacked. At a charge of −1 it has taken one Al's site in r²SCAN+rVV10, so the atom without a site is the host's.", "r²SCAN+rVV10": 2.6}, {"member": "Zn", "r²SCAN+rVV10": 2.81}, {"member": "Ru", "r²SCAN+rVV10": 2.7}, {"member": "Pd", "r²SCAN+rVV10": 2.49}, {"member": "Ag", "r²SCAN+rVV10": 2.77}, {"member": "Ta", "r²SCAN+rVV10": 2.81}, {"member": "W", "r²SCAN+rVV10": 2.71}, {"member": "Pt", "r²SCAN+rVV10": 2.48}]}]}